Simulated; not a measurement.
{"formula": "ScTaIr6", "space_group": "P4/mmm", "property": "plasma frequency and Fermi velocity", "method": {"name": "r²SCAN", "program": "The DFT code and BoltzTraP2 26.3.1", "known_error": "In our tests on 28 metals, its plasma frequencies missed the measured ones by 13% in the median and were mostly too high, most of all in the magnets Fe and FeSn, at 1.7 and 2.6 times the measured."}, "notes": ["BoltzTraP2 interpolated the bands from 7140 irreducible k-points. The sums over the Fermi surface are at 300 K, without spin–orbit coupling. The plasma frequency is Drude's, unscreened. All electrons are taken to have one mean free path λ, which isn't calculated. Correlations that make electrons heavier are left out."], "values": {"plasma_frequency_eV": 5.62, "rms_fermi_velocity_1e5_m_per_s": 5.09, "resistivity_times_mean_free_path_1e-16_ohm_m2": 8.79, "lowest_plasma_frequency_eV": 5.55, "highest_plasma_frequency_eV": 5.66, "resistivity_times_mean_free_path_along_best_axis_1e-16_ohm_m2": 8.7, "resistivity_times_mean_free_path_along_worst_axis_1e-16_ohm_m2": 9.0}, "structure": {"cell": {"a": 3.911, "c": 7.804}, "sites": [["Sc", "1a", 0, 0, 0], ["Ta", "1b", 0, 0, 0.5], ["Ir", "1c", 0.5, 0.5, 0], ["Ir", "1d", 0.5, 0.5, 0.5], ["Ir", "4i", 0, 0.5, 0.2556]], "relaxed_in": "r²SCAN", "starting_structure": "a guess, made by putting other elements into another crystal's structure, and relaxing or resizing it with learned potentials"}, "ground_state": {"method": "r²SCAN", "program": "dft", "energy_above_hull_meV_per_atom": 0, "magnetic_order": "none"}, "notes_on_the_results": {"notes": ["The plasma frequency is 5.66 eV in the ab plane and 5.55 along c, with a root mean square of 5.62. On their own k-mesh, these sums have 0.70 states per eV and atom at the Fermi level.", "The resistivity times λ is 8.70 × 10⁻¹⁶ Ω m² in the ab plane and 9.00 along c, with a harmonic mean of 8.79."]}, "run_times": {"this_property": ["r²SCAN single point with band energies, 2 runs (8 atoms, 384 k-points): 15 s (bands at 72 k-points) and 18 s (bands at 168 k-points) on 4 vCPUs (AMD EPYC).", "r²SCAN single point with band energies, 15 runs (8 atoms, 384 k-points): from 10 s (bands at 320 k-points) to 23 s (bands at 1,368 k-points) on 16 vCPUs (AMD EPYC), summing to 4.2 min.", "BoltzTraP2, band interpolation and Boltzmann transport, 5 runs (8 atoms, 9 bands): from 7 s (72 irreducible k-points) to 61 s (2,736 irreducible k-points) on 4 vCPUs (Intel Xeon), summing to 1.7 min.", "BoltzTraP2, band interpolation and Boltzmann transport (8 atoms, 9 bands, 7,140 irreducible k-points): 4.5 min on 32 vCPUs (Intel Xeon).", "Together these used 3.7 vCPU-hours."]}}